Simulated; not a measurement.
{"formula": "Y6Mg23Ru", "space_group": "Fm-3m", "property": "Bader charges", "method": {"name": "r²SCAN, with Bader's analysis of the density", "program": "our DFT code", "known_error": "In our tests on over 100 crystals, our DFT code's and VASP's mean charges of an element differed by 0.01 e in the median, and by about 0.3 e at most, in perchlorates, where our DFT code's match a calculation with all the electrons."}, "notes": ["Sites are numbered by element in the order of the structure's list, and are given only where an element's atoms differ by 0.05 e or more.", "A Bader charge is not an oxidation state: in a salt it's usually smaller, and in an alloy it also counts how the atoms share the space.", "Our own script averages the atoms' charges, and gives any maximum of the density on a bond between two like atoms of a non-metal or metalloid to those atoms.", "Electrons between the atoms, as in an electride, count as an atom's unless the density has a maximum there."], "values": {"mean_charges_e": {"Y": 1.37, "Mg": -0.23, "Ru": -2.86}, "charges_of_unlike_sites_e": {"Mg1": -1.74, "Mg2": -0.2, "Mg3": 0.69, "Mg4": -0.99}, "mean_basin_volumes_Å3": {"Y": 21.1, "Mg": 24.6, "Ru": 38.5}}, "structure": {"cell": {"a": 14.297}, "sites": [["Y", "24e", 0.3078, 0, 0], ["Mg", "4a", 0, 0, 0], ["Mg", "24d", 0, 0.25, 0.25], ["Mg", "32f", 0.1203, 0.1203, 0.1203], ["Mg", "32f", 0.33, 0.33, 0.33], ["Ru", "4b", 0.5, 0.5, 0.5]], "relaxed_in": "r²SCAN", "starting_structure": "a guess, made by putting other elements into another crystal's structure, and relaxing or resizing it with learned potentials"}, "ground_state": {"method": "r²SCAN", "program": "our DFT code", "energy_above_hull_meV_per_atom": 0, "magnetic_order": "none"}, "run_times": {"this_property": ["Our DFT code, r²SCAN single point with Bader charges (30 atoms, 5×5×5 k-mesh): 20 s on 16 vCPUs (AMD EPYC)."]}}